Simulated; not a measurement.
{"material": "P6₃/mmc C(0001) on Fm-3m RbF(100)", "family": "metals on semiconductors and insulators", "design": {"substrate": "RbF", "film": "C P6_3/mmc", "fit": 1}, "method": "One abrupt interface between two stoichiometric slabs in vacuum, at 0 K, with the film strained to the substrate. Indices are on the axes of each space group's standard setting. Each crystal was relaxed beforehand in r²SCAN+rVV10 in VASP. The learned potential PET-MAD ranked its faces and endings, and with D3 chose the arrangement, and but for magnetic metals and some other magnets set the film's thinning and inner displacements and each slab's far face, which DFT holds as they are. r²SCAN+rVV10 in our DFT code (PAW, 480 eV, dipole correction) relaxed up to 6 Å on each side of the interface, and the same atoms of each slab alone, for up to three pairs of endings. The values are those of the pair with the highest work of separation less the cost of its two cuts, which is the potential's less what the bare slabs gain in DFT. Band edges are those of the unstrained bulk crystals in HSE06, plus any spin–orbit shift from r²SCAN in VASP, lined up by the atoms' potentials in each slab's middle, and followed to the interface along any field there.", "check_against_measurements": {"summary": "The barriers were compared with published measurements on 249 pairs, whatever face was measured and with a pair's two barriers related by its measured gap, and were 0.45 eV off for electrons and 0.53 for holes (root mean square), with the largest misses on wide gaps. Their differences between two substrates under one metal beat predicting none, though for electrons only narrowly without the gaps of over 5 eV, but those between two metals on one substrate didn't: they were 0.44 eV off against 0.38, though 70% of those measured at 0.2 eV or more had the right sign. The works were compared with those of 62 pairs, mostly from liquid drops on ceramics or glass and then raised by 28% (the median by which the solid metals' calculated surface energies exceed their liquids' measured surface tensions), and were 0.76 J/m² too high on average, most of all on nitrides, SiC and diamond, and their differences were worse than predicting none (1.04 against 0.54 J/m²). The dipole is unchecked. Where two metals' barriers were calculated to differ by 0.65 eV or more, the measured difference was typically a third of that, so a ranking of metals is the calculation's, and may not hold in real contacts. The 25 electron barriers that were calculated at 0.6 eV or less, with 1.5 eV or more for holes, were 0.5 eV too low on average. About a fifth of the library was added after this comparison: most of its magnets, ordered alloys and semimetals, every crystal of over 24 atoms, and those with Pr, Nd or a noble gas. Eleven electron barriers with those metals, seven of them Cr's, were then 0.77 eV off, or 0.43 without Cr on BN, which was 2.2 eV too low. Three more were stopped unfinished.", "properties": {"electron barrier": {"bar": "missed, with an error in a change of substrate of 0.63 eV, against a bar of 0.40 and 1.31 for predicting no change", "least_change_taken_as_resolved": "0.65 eV"}, "hole barrier": {"bar": "missed, with an error in a change of substrate of 0.80 eV, against a bar of 0.40 and 1.71 for predicting no change", "least_change_taken_as_resolved": "0.8 eV"}}, "failed": {"a barrier's change between two metals on one substrate": "an error of 0.44 eV, against a bar of 0.40 and 0.38 for predicting no change", "work of separation": "an error in a change of 1.04 J/m², against a bar of 0.45 and 0.54 for predicting no change"}}, "known_limit": "Against measurements of liquid metals on crystals with a gap, this method's works of separation did worse than predicting no change. They are those of ideal, clean faces, and can be many times the measured ones, above all on diamond, SiC and nitrides. Our DFT code often warns that a k-mesh, which is shifted off Γ, lacks the crystal's symmetry. For 107 bulk crystals with that warning, the HSE06 gaps were within 0.1 eV of VASP's. Its effect on the slabs is untested.", "warnings": ["Nothing tests how far the two crystals would react in time, or whether this interface could be grown. Other faces, endings or oxygen contents can give very different values."], "caution": "Some of these results are doubtful; see the notes after them.", "substrate": {"formula": "RbF", "space_group": "Fm-3m", "lattice_lengths_A": [5.588, 5.588, 5.588], "face": "(100)", "cells_in_the_ending": 1, "outer_planes_before_relaxing": "RbF, RbF at 2.8 Å", "on_the_relaxed_bare_face": "each element's outermost atom lies at a depth of 0.0 Å for Rb and 0.1 Å for F", "hse06_gap_eV": 7.74, "r2scan_rvv10_gap_without_spin_orbit_coupling_eV": 6.35, "spin_orbit_coupling_included": true, "bare_ionisation_energy_eV": 7.3, "bare_electron_affinity_eV": -0.44}, "film": {"formula": "C", "space_group": "P6_3/mmc", "lattice_lengths_A": [2.456, 2.456, 6.64], "face": "(0001)", "cells_in_the_ending": 1, "outer_planes_before_relaxing": "C₂, C₂ at 3.3 Å", "note": "The lattice lengths are the unstrained crystal's, and the bare levels the strained film's.", "bare_work_function_eV": 4.28}, "fit": "15 cells of C(0001) on 5 of RbF(100), with [25-70] along [01-3], in 78.1 Å² and 190 atoms; the film is strained by +1.8% and −2.1% in the plane and +0.2% along its normal", "values": {"electron_barrier_eV": 4.57, "hole_barrier_eV": 3.17, "work_of_separation_J_per_m2": 0.27, "shortest_distance_across_A": 3.35, "interface_dipole_eV": 0.14}, "standard_errors": {"electron_barrier_eV": 0.14, "hole_barrier_eV": 0.14, "interface_dipole_eV": 0.14}, "definitions": {"electron_barrier_eV": "The substrate's conduction edge less the Fermi level.", "hole_barrier_eV": "The Fermi level less the substrate's valence edge.", "work_of_separation_J_per_m2": "The energy to part the interface into two relaxed slabs, with the film still strained.", "shortest_distance_across_A": "The shortest distance between an atom of the substrate and one of the film.", "interface_dipole_eV": "How far joining raises the film's levels against the substrate's, from where a common vacuum level puts them.", "standard_errors": "Rough allowances for tied endings, a field in a slab, charge in r²SCAN's bands or a semimetal's gap on the k-mesh. They aren't statistical, and leave out the method's own error."}, "search": ["the learned potential PET-MAD, with D3's dispersion, relaxed 32 placings, and has a work of separation of 0.09 J/m² for this one", "RbF ends, before relaxing and in one cell of its face, in RbF, RbF at 2.8 Å", "C ends, before relaxing and in one cell of its face, in C₂, C₂ at 3.3 Å"], "other_endings": [], "bonding": "shortest distance across 3.35 Å (C–F, the film's atom first); contacts within 1.17 times their covalent radii and 0.7 Å of both atoms' shortest: C–Rb 10.2 per nm² at 3.36–3.44 Å", "structure": {"cell_A": [[3.951, 7.903, 0.0], [-7.903, 3.951, 0.0], [0.0, 0.0, 44.8]], "symbols": "Rb F Rb F Rb F Rb F Rb F Rb F Rb F Rb F Rb F Rb F Rb F Rb F Rb F Rb F Rb F Rb F Rb F Rb F Rb F Rb F Rb F Rb F Rb F Rb F Rb F Rb F Rb F Rb F Rb F Rb F Rb F Rb F Rb F Rb F Rb F C C C C C C C C C C C C C C C C C C C C C C C C C C C C C C C C C C C C C C C C C C C C C C C C C C C C C C C C C C C C C C C C C C C C C C C C C C C C C C C C C C C C C C C C C C C C C C C C C C C C C C C C C C C C C C C C C C C C C C C C", "substrate_atoms": 70, "positions_from_the_learned_potential_A": [[0.0, 7.9, 7.11], [-1.98, 5.93, 7.17], [-1.97, 5.94, 9.92], [-3.95, 7.91, 9.89], [-3.95, 3.95, 12.71], [-1.98, 5.93, 12.71], [-1.98, 5.93, 15.51], [-0.0, 3.95, 15.51], [-3.95, 3.95, 18.3], [-1.98, 5.93, 18.3], [-1.97, 5.91, 21.11], [-3.95, 3.94, 21.09], [-3.95, 3.94, 23.88], [-1.97, 5.92, 23.86], [-3.95, 3.95, 7.11], [-1.98, 9.88, 7.17], [-1.97, 9.89, 9.92], [0.0, 0.0, 9.89], [-3.95, 7.9, 12.71], [-1.98, 9.88, 12.71], [-1.98, 9.88, 15.51], [-0.0, 7.9, 15.51], [-3.95, 7.9, 18.3], [-1.98, 9.88, 18.3], [-1.97, 9.87, 21.11], [-3.95, 7.89, 21.09], [-3.95, 7.89, 23.87], [-1.96, 9.87, 23.86], [-3.95, 7.9, 7.11], [-5.93, 5.93, 7.17], [-5.92, 5.94, 9.92], [0.0, 3.96, 9.89], [0.0, 0.0, 12.71], [-5.93, 5.93, 12.71], [-5.93, 5.93, 15.51], [-3.95, 3.95, 15.51], [0.0, 0.0, 18.3], [-5.93, 5.93, 18.3], [-5.92, 5.91, 21.11], [-3.95, 11.84, 21.09], [-3.95, 11.83, 23.87], [-5.93, 5.91, 23.85], [0.0, 0.0, 7.11], [1.98, 5.93, 7.17], [1.99, 5.94, 9.92], [0.0, 7.91, 9.89], [0.0, 3.95, 12.71], [1.98, 5.93, 12.71], [1.98, 5.93, 15.51], [-3.95, 7.9, 15.51], [0.0, 3.95, 18.3], [1.98, 5.93, 18.3], [1.98, 5.91, 21.11], [0.0, 3.94, 21.09], [0.0, 3.93, 23.88], [1.98, 5.9, 23.86], [0.0, 3.95, 7.11], [-1.98, 1.98, 7.17], [-1.97, 1.98, 9.92], [-3.95, 3.96, 9.89], [0.0, 7.9, 12.71], [-1.98, 1.98, 12.71], [-1.98, 1.98, 15.51], [3.95, 7.9, 15.51], [0.0, 7.9, 18.3], [-1.98, 1.98, 18.3], [-1.97, 1.96, 21.11], [0.01, 7.89, 21.09], [0.01, 7.89, 23.88], [-1.97, 1.96, 23.86], [-6.62, 3.64, 37.69], [-1.63, 10.58, 37.69], [-6.56, 3.67, 34.16], [-2.86, 10.17, 34.16], [-6.64, 3.65, 30.68], [-1.64, 10.59, 30.68], [-6.62, 3.66, 27.28], [-2.92, 10.16, 27.29], [-4.25, 3.11, 37.69], [-3.21, 2.15, 37.69], [-4.19, 3.14, 34.16], [-0.49, 9.64, 34.16], [-4.27, 3.13, 30.67], [-3.22, 2.16, 30.68], [-4.25, 3.14, 27.29], [-0.55, 9.64, 27.29], [-1.88, 2.59, 37.69], [-0.84, 1.62, 37.69], [-1.82, 2.62, 34.16], [-2.07, 1.21, 34.16], [-1.9, 2.6, 30.68], [-0.85, 1.63, 30.68], [-1.88, 2.61, 27.29], [-2.13, 1.21, 27.29], [-4.25, 9.7, 37.69], [-3.21, 8.73, 37.69], [-4.19, 9.73, 34.16], [-4.44, 8.33, 34.16], [-4.27, 9.71, 30.67], [-3.22, 8.74, 30.68], [-4.25, 9.73, 27.29], [-4.5, 8.32, 27.29], [-1.88, 9.17, 37.69], [-0.84, 8.21, 37.69], [-1.82, 9.2, 34.16], [-2.07, 7.8, 34.16], [-1.9, 9.18, 30.67], [-0.85, 8.22, 30.68], [-1.88, 9.2, 27.29], [-2.13, 7.79, 27.28], [0.49, 8.65, 37.69], [1.53, 7.68, 37.69], [0.55, 8.67, 34.16], [0.3, 7.27, 34.16], [0.47, 8.66, 30.68], [1.52, 7.69, 30.68], [0.49, 8.67, 27.29], [0.24, 7.27, 27.3], [2.86, 8.12, 37.69], [-4.0, 11.1, 37.69], [2.92, 8.15, 34.16], [2.67, 6.74, 34.16], [2.84, 8.13, 30.68], [-4.01, 11.12, 30.68], [2.86, 8.14, 27.29], [2.61, 6.74, 27.29], [-5.83, 7.86, 37.69], [-4.79, 6.89, 37.69], [-5.77, 7.88, 34.16], [-6.02, 6.48, 34.16], [-5.85, 7.87, 30.68], [-4.8, 6.9, 30.68], [-5.83, 7.88, 27.29], [-6.08, 6.48, 27.28], [-3.46, 7.33, 37.69], [-2.42, 6.36, 37.69], [-3.4, 7.36, 34.16], [-3.65, 5.95, 34.16], [-3.48, 7.34, 30.67], [-2.43, 6.37, 30.68], [-3.46, 7.35, 27.29], [-3.71, 5.95, 27.29], [-1.09, 6.8, 37.69], [-0.05, 5.83, 37.69], [-1.03, 6.83, 34.16], [-1.28, 5.43, 34.16], [-1.11, 6.81, 30.68], [-0.06, 5.85, 30.68], [-1.09, 6.83, 27.29], [-1.34, 5.42, 27.29], [1.28, 6.28, 37.69], [2.32, 5.31, 37.69], [1.34, 6.3, 34.16], [1.09, 4.9, 34.16], [1.26, 6.29, 30.68], [2.31, 5.32, 30.68], [1.29, 6.3, 27.29], [1.03, 4.9, 27.29], [-5.04, 5.48, 37.69], [-4.0, 4.52, 37.69], [-4.98, 5.51, 34.16], [-5.23, 4.11, 34.16], [-5.06, 5.5, 30.68], [-4.01, 4.53, 30.68], [-5.04, 5.51, 27.29], [-5.29, 4.11, 27.28], [-2.67, 4.96, 37.69], [-1.63, 3.99, 37.69], [-2.61, 4.99, 34.16], [-2.86, 3.58, 34.16], [-2.69, 4.97, 30.68], [-1.64, 4.0, 30.68], [-2.67, 4.98, 27.29], [-2.92, 3.58, 27.29], [-0.3, 4.43, 37.69], [0.74, 3.46, 37.69], [-0.24, 4.46, 34.16], [-0.49, 3.06, 34.16], [-0.32, 4.45, 30.68], [0.72, 3.48, 30.67], [-0.3, 4.46, 27.3], [-0.55, 3.05, 27.29], [0.49, 2.06, 37.69], [-6.37, 5.04, 37.69], [0.55, 2.09, 34.16], [0.3, 0.69, 34.16], [0.47, 2.08, 30.68], [-6.38, 5.06, 30.68], [0.49, 2.08, 27.29], [0.24, 0.68, 27.29]], "relaxed_positions_A": [[0.0, 7.9, 7.11], [-1.98, 5.93, 7.17], [-1.97, 5.94, 9.92], [-3.95, 7.91, 9.89], [-3.95, 3.95, 12.71], [-1.98, 5.93, 12.71], [-1.98, 5.93, 15.51], [0.0, 3.95, 15.51], [-3.95, 3.95, 18.3], [-1.98, 5.93, 18.3], [-1.98, 5.92, 21.12], [-3.95, 3.95, 21.14], [-3.95, 3.95, 23.93], [-1.98, 5.92, 23.9], [-3.95, 3.95, 7.11], [-1.98, 9.88, 7.17], [-1.97, 9.89, 9.92], [0.0, 0.0, 9.89], [-3.95, 7.9, 12.71], [-1.98, 9.88, 12.71], [-1.98, 9.88, 15.51], [0.0, 7.9, 15.51], [-3.95, 7.9, 18.3], [-1.98, 9.88, 18.3], [-1.98, 9.88, 21.12], [-3.95, 7.9, 21.13], [-3.95, 7.9, 23.91], [-1.98, 9.88, 23.9], [-3.95, 7.9, 7.11], [-5.93, 5.93, 7.17], [-5.92, 5.94, 9.92], [0.0, 3.96, 9.89], [0.0, 0.0, 12.71], [-5.93, 5.93, 12.71], [-5.93, 5.93, 15.51], [-3.95, 3.95, 15.51], [0.0, 0.0, 18.3], [-5.93, 5.93, 18.3], [-5.93, 5.92, 21.12], [-3.96, 11.85, 21.14], [-3.96, 11.84, 23.93], [-5.93, 5.92, 23.9], [0.0, 0.0, 7.11], [1.98, 5.93, 7.17], [1.99, 5.94, 9.92], [0.0, 7.91, 9.89], [0.0, 3.95, 12.71], [1.98, 5.93, 12.71], [1.98, 5.93, 15.51], [-3.95, 7.9, 15.51], [0.0, 3.95, 18.3], [1.98, 5.93, 18.3], [1.97, 5.92, 21.12], [-0.0, 3.95, 21.14], [0.0, 3.94, 23.92], [1.97, 5.92, 23.9], [0.0, 3.95, 7.11], [-1.98, 1.98, 7.17], [-1.97, 1.98, 9.92], [-3.95, 3.96, 9.89], [0.0, 7.9, 12.71], [-1.98, 1.98, 12.71], [-1.98, 1.98, 15.51], [3.95, 7.9, 15.51], [0.0, 7.9, 18.3], [-1.98, 1.98, 18.3], [-1.98, 1.97, 21.12], [-0.0, 7.9, 21.14], [-0.01, 7.9, 23.92], [-1.98, 1.97, 23.91], [-6.81, 3.58, 37.36], [-1.81, 10.51, 37.36], [-6.75, 3.61, 33.84], [-3.05, 10.11, 33.84], [-6.56, 3.67, 30.52], [-1.57, 10.6, 30.52], [-6.71, 3.63, 27.21], [-3.01, 10.13, 27.2], [-4.44, 3.05, 37.36], [-3.39, 2.08, 37.36], [-4.38, 3.08, 33.84], [-0.68, 9.58, 33.84], [-4.19, 3.14, 30.52], [-3.15, 2.17, 30.53], [-4.34, 3.1, 27.21], [-0.64, 9.61, 27.21], [-2.07, 2.53, 37.36], [-1.02, 1.56, 37.36], [-2.0, 2.55, 33.84], [-2.26, 1.15, 33.84], [-1.82, 2.61, 30.52], [-0.78, 1.64, 30.53], [-1.97, 2.58, 27.22], [-2.22, 1.18, 27.22], [-4.44, 9.64, 37.36], [-3.39, 8.67, 37.36], [-4.38, 9.67, 33.84], [-4.63, 8.26, 33.84], [-4.19, 9.73, 30.52], [-3.15, 8.76, 30.52], [-4.34, 9.69, 27.2], [-4.59, 8.29, 27.21], [-2.07, 9.11, 37.36], [-1.02, 8.14, 37.36], [-2.0, 9.14, 33.84], [-2.26, 7.74, 33.84], [-1.82, 9.2, 30.52], [-0.78, 8.23, 30.53], [-1.97, 9.16, 27.2], [-2.22, 7.76, 27.21], [0.3, 8.58, 37.36], [1.35, 7.62, 37.36], [0.37, 8.61, 33.84], [0.11, 7.21, 33.84], [0.55, 8.67, 30.52], [1.59, 7.7, 30.53], [0.4, 8.64, 27.22], [0.15, 7.23, 27.22], [2.67, 8.06, 37.36], [-4.18, 11.04, 37.36], [2.74, 8.09, 33.84], [2.48, 6.68, 33.84], [2.92, 8.15, 30.52], [-3.94, 11.13, 30.53], [2.77, 8.11, 27.21], [2.52, 6.71, 27.21], [-6.02, 7.79, 37.36], [-4.98, 6.83, 37.36], [-5.96, 7.82, 33.84], [-6.21, 6.42, 33.84], [-5.77, 7.88, 30.52], [-4.73, 6.91, 30.53], [-5.92, 7.84, 27.21], [-6.17, 6.44, 27.21], [-3.65, 7.27, 37.36], [-2.6, 6.3, 37.36], [-3.59, 7.3, 33.84], [-3.84, 5.89, 33.84], [-3.4, 7.36, 30.52], [-2.36, 6.39, 30.52], [-3.55, 7.32, 27.21], [-3.8, 5.92, 27.2], [-1.28, 6.74, 37.36], [-0.23, 5.77, 37.36], [-1.21, 6.77, 33.84], [-1.47, 5.37, 33.84], [-1.04, 6.83, 30.52], [0.01, 5.86, 30.53], [-1.17, 6.79, 27.21], [-1.43, 5.39, 27.22], [1.09, 6.21, 37.36], [2.14, 5.25, 37.36], [1.16, 6.24, 33.84], [0.9, 4.84, 33.84], [1.34, 6.3, 30.52], [2.38, 5.33, 30.52], [1.2, 6.26, 27.22], [0.94, 4.86, 27.21], [-5.23, 5.42, 37.36], [-4.18, 4.46, 37.36], [-5.17, 5.45, 33.84], [-5.42, 4.05, 33.84], [-4.99, 5.51, 30.52], [-3.94, 4.54, 30.53], [-5.13, 5.47, 27.2], [-5.38, 4.07, 27.2], [-2.86, 4.9, 37.36], [-1.81, 3.93, 37.36], [-2.79, 4.92, 33.84], [-3.05, 3.52, 33.84], [-2.61, 4.98, 30.52], [-1.57, 4.02, 30.52], [-2.75, 4.95, 27.21], [-3.01, 3.55, 27.22], [-0.49, 4.37, 37.36], [0.56, 3.4, 37.36], [-0.42, 4.4, 33.84], [-0.68, 3.0, 33.84], [-0.24, 4.46, 30.52], [0.8, 3.49, 30.53], [-0.39, 4.42, 27.23], [-0.64, 3.02, 27.22], [0.3, 2.0, 37.36], [-6.56, 4.98, 37.36], [0.37, 2.03, 33.84], [0.11, 0.62, 33.84], [0.55, 2.09, 30.53], [-6.31, 5.07, 30.53], [0.4, 2.05, 27.21], [0.15, 0.65, 27.21]], "largest_force_eV_per_A": 0.18}, "notes_on_the_results": {"warnings": ["C has few states at its Fermi level, which its faces, strain or doping can therefore move, and it's calculated without spin–orbit coupling. On this k-mesh its slab shows a gap of 0.29 eV, within which that level is unsure, and the standard errors allow half of it."]}, "run_times": ["structure search with the learned potential PET-MAD and D3 (190 atoms): 738 s on 16 vCPUs (AMD EPYC).", "r²SCAN+rVV10 potentials and edges of a bulk crystal in our DFT code (2 atoms): 7 s on 16 vCPUs (AMD EPYC).", "HSE06 band edges of a bulk crystal in our DFT code (2 atoms): 4 s on 16 vCPUs (AMD EPYC).", "r²SCAN+rVV10 relaxation of a slab in our DFT code, 3 runs (70 to 190 atoms): 28 to 571 s each on 16 vCPUs (AMD EPYC, Intel Xeon).", "r²SCAN+rVV10 single point of a slab in our DFT code (190 atoms): 241 s on 60 vCPUs (Intel Xeon).", "r²SCAN+rVV10 single point of a slab in our DFT code, 2 runs (70 to 120 atoms): 144 to 209 s each on 16 vCPUs (Intel Xeon)."]}